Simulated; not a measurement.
{"material": "amorphous Ge₂₆Si₆S₃₇.₄Se₃₀.₆", "family": "chalcogenide glasses", "design": {"Ge": 26, "As": 0, "Sb": 0, "Si": 6, "Ga": 0, "chalcogens": {"S": 55, "Se": 45}}, "nominal_atomic_percent": {"Ge": 26, "Si": 6, "S": 37.4, "Se": 30.6}, "method": "One small cell of this glass, which a learned potential quenched from the melt. r²SCAN-D3 in the DFT code relaxed the atoms without spin, in a cell whose volume the potential had set, and HSE06 was run on the result. A gap lies between a cell's highest filled and lowest empty levels at Γ. The gap without tail states leaves about four orbitals per hundred atoms out of each band. The formation energy is from the elements' crystals, with no correction. The quench is many orders of magnitude faster than any real melt's, and the glass has no hydrogen or pores, so a deposited film may be denser or lighter. This composition may crystallise or unmix when it is really melted. In tests r²SCAN-D3 lowered the potential's resting cells by 20 to 75 meV/atom, so the potential's structures are approximate.", "check_against_measurements": "None of these values has been checked against measurements.", "atoms_in_the_cell": {"Ge": 21, "S": 30, "Se": 24, "Si": 5}, "shows_crystalline_order": false, "formation_energy_ev_per_atom": -0.288, "r2scan_gap_ev": 1.236, "r2scan_gap_without_tail_states_ev": 1.955, "hse06_gap_ev": 1.728, "hse06_gap_without_tail_states_ev": 2.597, "relaxation": {"converged": true, "steps": 14, "energy_change_ev": -1.097, "largest_force_left_ev_per_angstrom": 0.043}, "structure_from_the_learned_potential": {"cubic_cell_side_angstrom": 13.656, "positions_angstrom": {"Ge": [[7.73, 6.242, 6.076], [9.484, 3.184, 5.557], [8.77, 0.992, 10.505], [12.903, 9.475, 2.021], [12.166, 8.291, 9.266], [3.398, 12.929, 9.644], [2.429, 0.976, 6.815], [9.897, 8.52, 11.217], [2.578, 9.285, 1.067], [0.941, 12.79, 1.221], [4.427, 7.682, 6.884], [1.93, 2.813, 3.88], [1.163, 8.602, 7.81], [7.844, 7.293, 0.298], [9.141, 5.623, 3.193], [0.466, 2.548, 0.627], [3.662, 2.068, 11.801], [7.487, 13.281, 1.788], [2.249, 0.344, 3.654], [9.498, 0.669, 7.658], [2.154, 8.938, 4.54]], "S": [[2.152, 3.062, 10.466], [1.787, 10.184, 6.371], [2.141, 6.306, 11.523], [3.305, 13.123, 5.401], [0.918, 2.322, 5.918], [10.189, 10.36, 12.493], [13.572, 0.53, 13.47], [7.25, 13.466, 11.638], [7.429, 2.271, 5.345], [10.387, 13.474, 9.543], [5.84, 6.881, 1.217], [10.348, 3.791, 3.62], [8.254, 9.159, 1.439], [5.319, 9.739, 6.683], [6.269, 13.094, 3.769], [0.283, 9.603, 9.62], [9.328, 0.432, 3.044], [3.533, 10.685, 9.644], [3.482, 13.52, 11.85], [8.558, 12.784, 6.322], [5.681, 2.914, 11.353], [8.039, 2.022, 8.679], [10.966, 1.733, 6.382], [4.98, 5.79, 13.354], [10.19, 9.323, 9.143], [7.093, 5.474, 4.076], [2.89, 7.363, 8.468], [13.554, 2.91, 2.712], [3.854, 9.049, 12.92], [2.041, 7.121, 1.283]], "Se": [[3.464, 6.983, 4.839], [0.659, 10.551, 0.243], [5.272, 0.112, 8.45], [3.454, 10.238, 3.023], [12.907, 7.284, 7.257], [6.406, 1.826, 1.094], [11.68, 6.928, 11.141], [9.443, 4.976, 7.097], [8.613, 8.385, 5.546], [13.579, 8.349, 3.977], [7.754, 7.576, 11.596], [10.299, 7.518, 4.132], [6.014, 6.132, 7.688], [5.56, 10.33, 8.816], [3.203, 13.404, 1.543], [1.361, 13.555, 8.638], [2.838, 3.22, 0.225], [9.151, 2.549, 12.212], [9.121, 5.394, 0.819], [13.191, 4.193, 12.828], [11.142, 11.014, 2.282], [0.154, 12.849, 3.439], [11.713, 7.807, 0.855], [4.324, 2.124, 7.679]], "Si": [[7.957, 0.328, 4.629], [7.012, 1.735, 12.593], [3.246, 7.032, 13.18], [10.237, 9.537, 0.802], [1.674, 4.314, 12.11]]}}, "structure_relaxed_by_dft": {"cubic_cell_side_angstrom": 13.656, "positions_angstrom": {"Ge": [[7.381, 6.261, 6.2], [9.603, 3.401, 5.747], [9.028, 0.934, 10.575], [12.606, 9.527, 2.081], [11.88, 8.45, 9.253], [3.495, 12.893, 9.342], [2.798, 1.119, 6.575], [9.707, 8.568, 11.323], [2.489, 9.257, 1.149], [0.906, 12.737, 1.24], [4.077, 7.571, 6.983], [2.269, 2.986, 3.517], [0.864, 8.79, 7.803], [7.614, 7.308, 0.41], [8.987, 5.756, 3.391], [0.419, 2.322, 0.419], [3.814, 2.001, 11.546], [8.224, 13.09, 1.899], [2.392, 0.472, 3.454], [9.948, 0.816, 7.769], [1.969, 9.001, 4.563]], "S": [[2.532, 3.258, 10.207], [1.577, 10.302, 6.316], [1.886, 6.31, 11.566], [3.606, 13.276, 5.124], [1.488, 2.675, 5.734], [10.028, 10.399, 12.565], [13.487, 0.298, 13.352], [7.555, 13.271, 11.637], [7.792, 2.134, 5.459], [10.836, 13.644, 9.668], [5.598, 6.738, 1.221], [10.49, 4.177, 3.855], [7.966, 9.207, 1.518], [5.108, 9.573, 6.79], [7.108, 12.712, 3.947], [13.59, 9.904, 9.491], [9.884, 0.658, 3.083], [3.44, 10.674, 9.68], [3.507, 13.493, 11.543], [9.459, 12.824, 6.385], [5.873, 2.766, 11.524], [8.212, 1.835, 8.719], [11.273, 2.298, 6.727], [4.825, 5.808, 13.197], [9.814, 9.339, 9.227], [6.96, 5.334, 4.199], [2.559, 7.559, 8.598], [0.065, 2.905, 2.463], [3.651, 9.115, 12.919], [1.989, 7.101, 1.303]], "Se": [[3.078, 6.948, 4.938], [0.485, 10.432, 0.353], [5.463, 13.438, 8.174], [3.308, 10.294, 3.075], [12.637, 7.434, 7.259], [6.505, 1.261, 1.154], [11.61, 7.149, 11.214], [9.128, 5.139, 7.309], [7.909, 8.502, 5.591], [13.558, 8.186, 3.749], [7.614, 7.483, 11.695], [9.821, 7.733, 4.464], [5.557, 5.883, 7.672], [5.404, 10.02, 8.931], [3.183, 13.281, 1.278], [1.542, 0.002, 8.285], [2.805, 3.015, 13.628], [9.177, 2.513, 12.327], [8.999, 5.494, 1.008], [13.167, 3.793, 12.443], [10.917, 11.174, 2.261], [0.236, 12.907, 3.437], [11.39, 7.802, 1.067], [4.709, 1.963, 7.725]], "Si": [[8.629, 0.277, 4.709], [7.169, 1.436, 12.716], [3.109, 7.054, 13.132], [9.957, 9.608, 0.883], [1.682, 4.203, 11.921]]}}, "run_times": ["a learned potential's quench at 0.5 K/ps in LAMMPS, 4 melts to a run, 4 runs (399 to 401 atoms): 4,476 to 5,043 s each on 4 vCPUs (Intel Xeon).", "a learned potential's quench of 6 small cells in LAMMPS (81 atoms): 229 s on 4 vCPUs (AMD EPYC).", "r²SCAN-D3 relaxation, 6 runs (79 to 82 atoms): 95 to 270 s each on 16 vCPUs (AMD EPYC).", "r²SCAN-D3 single point, 6 runs (79 to 82 atoms): 13 to 20 s each on 16 vCPUs (AMD EPYC).", "HSE06 single point, 6 runs (79 to 82 atoms): 21 to 45 s each on 16 vCPUs (AMD EPYC)."]}